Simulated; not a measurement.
{"property": "nucleation of a metal on a surface: a small cluster, flat against heaped", "metal": "Cu", "atoms": 4, "substrate": "bare tetragonal W₂N(001), of the β-Mo₂N type", "series": ["Cu clusters on bare tetragonal W₂N(001), of the β-Mo₂N type, by the number of atoms", "Clusters of 4 atoms on bare tetragonal W₂N(001), of the β-Mo₂N type, by the metal", "Clusters of 4 Cu atoms, by the substrate"], "slab": "The slab was cut from the bulk crystal, with 4 atomic layers. The lowest 2 are held at the bulk's places. Its cell has 96 atoms. This ordered crystal is a model of the cubic phase, whose N atoms are disordered. So a structure in which the slab's atoms have moved far can count some of that gain as binding.", "method": "Plane-wave PAW DFT, with a dipole correction, a 3×3 k-mesh and 0.15 eV of Gaussian smearing, from which the energies are extrapolated to none. PBEsol (cutoff 510 eV) chose the structures. r²SCAN+rVV10 (510 eV) and RPBE (510 eV) relaxed those again wherever they give a value, with no wider search. All are on r²SCAN+rVV10's lattice. In the DFT code each final energy had a search for lower electronic states with collinear spins, which doesn't try every magnetic order. There is no spin–orbit, zero-point or thermal term, and no vibrations were calculated. The free atom is in each method's lowest state, which needn't be the real atom's.", "search": "The learned potentials PET-MAD-S v1.6.0 and PET-OMat-S v1.0.0 (with D3) and a third one relaxed 450 random, grown and altered starts, and any that split or came within 4.3 Å of its periodic image was dropped. PBEsol at 450 eV on a 2×2 k-mesh shifted off Γ began to relax 13 of their low structures, and went on with 6, of which 2 had the full settings. A potential also chose some of the relaxations' steps, but every structure here ends on DFT's own forces (at most 0.06 eV/Å, or 0.08 in the other relaxed methods).", "definitions": "A cluster is heaped if an atom sits on top of others, or stands over 1.2 Å above one and clearly further from the slab, so an upright one counts. Any other is called flat, and can be tilted, puckered or even three-dimensional. Either may be a saddle. One under which a bond of the slab has parted counts apart, as reacted. Reactions, alloying and defects weren't searched for. But for their difference, the energies are of the lower of flat and heaped, and a positive binding is a gain.", "known_errors": "This method missed our own marks against measurements. In r²SCAN+rVV10, dimers' binding on metals had a median error of 47% (0.09 eV; always guessing the measured median gives 34%), too strong in 6 of 14, with the right sign in 10 of 11 changes over 0.1 eV. Lone atoms' binding, nearly all on metals, had a median error of 26% (0.53 eV; always guessing the measured median gives 15%), too strong in 21 of 26, with the right sign in 48 of 62 changes over 0.1 eV. Whether the flat cluster of six is the lower gave the observed wetting in 50 of 59 pairs, and wrongly said 'wets' in 9 and 'does not wet' in 0, while guessing that metals alone are wetted gets 50. No nitride, silica or passivated face was among these. A search of twice the effort from another seed, on 25 random pairs of this sort, ended over 0.1 eV lower for 8 of 129 structures and as much higher for 1 (by at most 1.2 eV, or 11% of that one's binding against free atoms). It found 6 forms that the first hadn't, and missed 3. With a denser mesh (and a metal one layer thicker) or a wider sheet, the binding per atom of 12 clusters of four against free atoms moved by at most 0.09 eV (2%). Heaped less flat moved by at most 0.11 eV (10% of its mean size), but for one case whose new search missed the lowest heap, by 2.0 eV.", "doubts": ["Some of these results are doubtful; see the notes after them."], "energies_eV": {"binding per atom, against lone adatoms": {"PBEsol": 0.0, "r²SCAN+rVV10": 0.05, "RPBE": 0.02}, "binding of the last atom, against a lone adatom": {"PBEsol": 0.21, "r²SCAN+rVV10": 0.24, "RPBE": 0.16}, "energy per atom over the bulk metal": {"PBEsol": 0.16, "r²SCAN+rVV10": 0.19, "RPBE": 0.11}, "binding per atom, against free atoms": {"PBEsol": 3.91, "r²SCAN+rVV10": 3.95, "RPBE": 2.92}, "binding against two clusters, of 2 and 2 atoms": {"PBEsol": 1.33, "r²SCAN+rVV10": 1.31, "RPBE": 1.24}}, "agreement_on_the_sign": {"binding per atom, against lone adatoms": "too close to tell, as a value is within 0.04 eV of zero"}, "forms_not_found": {"heaped": "Of the heaped structures that PBEsol followed, 3 became flat."}, "structures_in_PBEsol": {"surface_cell_ang": [[12.1, 0.0], [0.0, 12.1]], "flat": {"shape": "planar", "raised_atoms": 0, "distances_between_neighbours_ang": [2.49, 2.81, 2.96], "each_atom's_nearest_in_the_slab_ang": ["W 2.53, W 2.59, W 2.69, W 2.76", "N 2.02", "W 2.56, W 2.61, W 2.63, W 2.71", "W 2.55, W 2.56, W 2.68, W 2.77"], "heights_over_the_clean_slab's_highest_atom_but_H_ang": [1.28, 1.61, 1.28, 1.29], "largest_move_of_a_slab_atom_but_H_ang": 0.35, "bader_charge_e": -0.77, "atoms'_Hirshfeld_moments_muB": [0.0, 0.0, 0.0, 0.0], "moment_of_the_cell_muB": 0.0, "work_function_eV": 4.37, "binding_within_the_cluster_lifted_off_and_frozen_eV": 3.97, "binding_of_that_frozen_cluster_to_the_slab_eV": 11.68, "distance_to_its_periodic_image_ang": 6.4, "atoms_from_its_middle_ang": ["Cu 0.87 -2.82 -0.08", "Cu 0.39 -0.07 0.25", "Cu -2.07 0.04 -0.09", "Cu 0.81 2.84 -0.08"], "nearest_slab_atoms_ang": ["N 0.89 0.01 -1.71", "W -0.76 -1.59 -1.57", "W -0.65 1.52 -1.70", "W 2.44 1.57 -1.59", "W 2.36 -1.47 -1.72", "W -3.65 1.49 -1.60", "W -0.65 4.50 -1.60", "W 2.34 -4.47 -1.59", "W -3.68 -1.45 -1.67", "W -0.63 -4.51 -1.67", "W 2.32 4.54 -1.66", "W 0.83 -3.03 -3.38", "W -2.22 -0.02 -3.39", "W 0.89 3.07 -3.38", "N 3.92 -3.03 -1.38", "N -2.24 3.09 -1.41", "N -2.25 -3.07 -1.39", "N 3.93 3.06 -1.35"]}}, "lone_adatom": {"binding_against_the_free_atom_eV": {"PBEsol": 3.91, "r²SCAN+rVV10": 3.9, "RPBE": 2.9}, "in_PBEsol": {"each_atom's_nearest_in_the_slab_ang": ["W 2.59, W 2.59, W 2.62, W 2.62"], "heights_over_the_clean_slab's_highest_atom_but_H_ang": [1.21], "largest_move_of_a_slab_atom_but_H_ang": 0.06, "bader_charge_e": -0.33, "atoms'_Hirshfeld_moments_muB": [0.0], "moment_of_the_cell_muB": 0.0, "work_function_eV": 4.15}}, "free_atom's_unpaired_electrons": {"PBEsol": 1.0, "r²SCAN+rVV10": 1.0, "RPBE": 1.0}, "bulk_metal_cohesive_energy_eV": {"PBEsol": 4.08, "r²SCAN+rVV10": 4.14, "RPBE": 3.04}, "clean_slab_in_PBEsol": {"work_function_eV": 4.0}, "other_runs": "Those of the lone adatom, the clean slab and the other references are in this pair's record of two atoms, and each smaller cluster's in its own.", "notes_on_the_results": {"doubts": ["The program questioned the state or energy of the lone adatom in r²SCAN+rVV10 (unconfirmed_state) and the flat cluster in r²SCAN+rVV10 (unconfirmed_state).", "The clean slab is magnetic in r²SCAN+rVV10, which may be an artefact, and the energies there include whatever of that magnetism the metal quenches."]}, "run_times": ["relaxations with a learned potential, and not DFT, 4 runs (100 atoms): 1 to 19 s each on one shared H100.", "search for a cluster's structures on the learned potential PET-MAD-S v1.6.0 (100 atoms): 1,010 s on 8 vCPUs (AMD EPYC).", "search for a cluster's structures on the learned potential PET-OMat-S v1.0.0 (100 atoms): 498 s on 8 vCPUs (AMD EPYC).", "PBEsol points of a first look at a cluster, in the DFT code, 4 runs (100 atoms): 101 to 124 s each on 8 vCPUs (AMD EPYC).", "PBEsol points of a first look at a cluster (first steps chosen on PET-OMat-S v1.0.0, corrected to them), in the DFT code, 6 runs (100 atoms): 88 to 149 s each on 8 vCPUs (AMD EPYC).", "PBEsol points of a first look at a cluster (first steps chosen on PET-MAD-S v1.6.0, corrected to them), in the DFT code, 3 runs (100 atoms): 117 to 147 s each on 8 vCPUs (AMD EPYC).", "PBEsol points that relax a cluster (first steps chosen on PET-OMat-S v1.0.0, corrected to them), in the DFT code, 3 runs (100 atoms): 137 to 622 s each on 8 vCPUs (AMD EPYC).", "PBEsol points that relax a cluster (first steps chosen on PET-MAD-S v1.6.0, corrected to them), in the DFT code, 3 runs (100 atoms): 221 to 924 s each on 8 vCPUs (AMD EPYC).", "PBEsol points that relax a cluster, with the search for lower states (first steps chosen on PET-MAD-S v1.6.0, corrected to them), in the DFT code (100 atoms): 504 s on 32 vCPUs (AMD EPYC).", "PBEsol points that relax a cluster, with the search for lower states (first steps chosen on PET-OMat-S v1.0.0, corrected to them), in the DFT code (100 atoms): 651 s on 32 vCPUs (AMD EPYC).", "r²SCAN+rVV10 points that relax a cluster, with the search for lower states (first steps chosen on PET-OMat-S v1.0.0, corrected to them), in the DFT code (100 atoms): 3,121 s on 32 vCPUs (AMD EPYC).", "RPBE points that relax a cluster, with the search for lower states (first steps chosen on PET-OMat-S v1.0.0, corrected to them), in the DFT code (100 atoms): 671 s on 32 vCPUs (AMD EPYC).", "PBEsol single points of a cluster lifted off its slab, with the search for lower states, in the DFT code (4 atoms): 29 s on 8 vCPUs (AMD EPYC)."]}